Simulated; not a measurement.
{"material": "amorphous As₃₄Ge₂₃Se₂₃.₆S₁₉.₄", "family": "chalcogenide glasses", "design": {"Ge": 23, "As": 34, "Sb": 0, "Si": 0, "Ga": 0, "chalcogens": {"Se": 55, "S": 45}}, "nominal_atomic_percent": {"As": 34, "Ge": 23, "Se": 23.65, "S": 19.35}, "method": "One small cell of this glass, which a learned potential quenched from the melt. r²SCAN-D3 in the DFT code relaxed the atoms without spin, in a cell whose volume the potential had set, and HSE06 was run on the result. A gap lies between a cell's highest filled and lowest empty levels at Γ. The gap without tail states leaves about four orbitals per hundred atoms out of each band. The formation energy is from the elements' crystals, with no correction. The quench is many orders of magnitude faster than any real melt's, and the glass has no hydrogen or pores, so a deposited film may be denser or lighter. This composition may crystallise or unmix when it is really melted. In tests r²SCAN-D3 lowered the potential's resting cells by 20 to 75 meV/atom, so the potential's structures are approximate.", "check_against_measurements": "None of these values has been checked against measurements.", "atoms_in_the_cell": {"As": 28, "Ge": 19, "S": 16, "Se": 19}, "shows_crystalline_order": false, "formation_energy_ev_per_atom": -0.078, "r2scan_gap_ev": 0.416, "r2scan_gap_without_tail_states_ev": 1.511, "hse06_gap_ev": 0.733, "hse06_gap_without_tail_states_ev": 1.941, "relaxation": {"converged": true, "steps": 10, "energy_change_ev": -1.796, "largest_force_left_ev_per_angstrom": 0.056}, "structure_from_the_learned_potential": {"cubic_cell_side_angstrom": 13.194, "positions_angstrom": {"As": [[11.202, 9.07, 8.969], [4.295, 8.337, 3.103], [2.974, 11.632, 4.173], [12.309, 10.386, 4.092], [5.803, 9.34, 12.819], [12.565, 0.185, 2.346], [10.91, 1.803, 2.832], [0.077, 7.565, 6.604], [12.603, 3.037, 4.19], [12.148, 8.323, 2.746], [11.26, 11.161, 7.516], [3.272, 9.47, 12.688], [2.8, 2.792, 3.853], [2.837, 10.896, 8.046], [1.973, 3.291, 1.533], [10.845, 7.686, 6.952], [1.756, 8.143, 2.555], [11.054, 4.903, 4.711], [10.19, 10.269, 5.447], [4.046, 2.81, 0.286], [4.4, 11.071, 6.11], [0.968, 6.44, 12.058], [11.161, 5.095, 7.185], [3.8, 12.982, 9.14], [10.746, 3.094, 0.529], [2.769, 7.252, 0.453], [9.744, 13.136, 10.741], [12.935, 3.279, 7.92]], "Ge": [[8.784, 4.616, 7.622], [4.787, 8.685, 5.486], [8.944, 3.964, 11.577], [12.732, 6.655, 4.397], [0.595, 1.39, 0.698], [7.64, 12.861, 12.057], [6.605, 6.473, 6.585], [7.488, 6.021, 12.665], [3.596, 8.333, 10.599], [1.861, 0.664, 10.377], [3.165, 3.09, 8.509], [8.634, 0.59, 6.139], [4.006, 0.641, 3.662], [6.866, 0.872, 2.23], [9.227, 11.652, 8.802], [5.622, 3.959, 1.79], [6.411, 1.848, 9.157], [13.102, 11.337, 10.976], [10.844, 6.6, 12.652]], "S": [[7.702, 6.36, 8.542], [4.663, 4.073, 3.823], [6.166, 6.061, 1.356], [10.544, 5.451, 10.777], [4.38, 6.723, 6.597], [5.186, 3.902, 8.933], [2.127, 2.875, 10.519], [4.374, 9.493, 8.885], [12.424, 2.381, 12.398], [3.274, 1.121, 7.398], [1.566, 6.124, 3.583], [7.509, 12.222, 7.529], [1.899, 7.019, 10.051], [12.568, 8.039, 12.265], [7.623, 2.934, 1.881], [9.002, 7.678, 0.044]], "Se": [[8.292, 12.514, 1.152], [11.595, 5.231, 1.294], [0.662, 9.742, 5.801], [8.886, 9.41, 9.52], [5.902, 7.516, 11.16], [13.059, 0.029, 9.326], [12.34, 1.712, 6.182], [6.536, 1.766, 11.688], [4.522, 10.645, 2.578], [7.18, 8.483, 5.479], [1.715, 12.85, 12.565], [4.604, 0.562, 1.247], [6.07, 11.235, 11.314], [6.28, 0.61, 4.522], [7.473, 4.451, 5.658], [8.866, 2.754, 9.09], [9.383, 12.256, 4.358], [10.978, 11.691, 12.181], [1.71, 4.414, 7.114]]}}, "structure_relaxed_by_dft": {"cubic_cell_side_angstrom": 13.194, "positions_angstrom": {"As": [[11.095, 9.034, 9.034], [4.181, 8.199, 3.09], [2.897, 11.613, 4.033], [11.814, 10.394, 3.937], [5.824, 9.405, 12.853], [13.038, 13.16, 2.54], [11.338, 1.605, 2.959], [0.045, 7.77, 6.381], [12.725, 3.175, 4.329], [11.257, 8.34, 2.855], [11.269, 11.1, 7.546], [3.306, 9.422, 12.735], [2.889, 2.944, 3.778], [2.78, 10.916, 8.039], [2.165, 3.336, 1.44], [10.834, 7.817, 6.914], [1.768, 8.106, 2.358], [11.028, 4.961, 4.559], [9.89, 10.485, 5.562], [4.153, 2.805, 0.204], [4.284, 11.092, 6.053], [1.096, 6.351, 12.06], [11.118, 5.291, 7.011], [3.825, 13.041, 8.976], [10.926, 2.806, 0.684], [2.936, 7.124, 0.378], [9.904, 13.01, 10.867], [12.75, 3.518, 8.043]], "Ge": [[8.787, 4.657, 7.596], [4.601, 8.617, 5.478], [9.199, 3.709, 11.448], [12.518, 6.884, 4.221], [0.809, 1.281, 0.837], [7.746, 12.862, 12.034], [6.559, 6.503, 6.6], [7.524, 5.85, 12.371], [3.688, 8.36, 10.59], [1.9, 0.524, 10.401], [3.024, 3.165, 8.569], [8.233, 0.906, 6.434], [3.998, 0.655, 3.561], [6.986, 0.883, 2.165], [9.268, 11.625, 8.882], [5.684, 4.033, 1.711], [6.224, 1.914, 9.048], [13.186, 11.146, 11.216], [10.961, 6.388, 12.532]], "S": [[7.778, 6.413, 8.511], [4.674, 4.313, 3.701], [6.461, 6.037, 1.21], [10.823, 5.19, 10.661], [4.341, 6.73, 6.761], [4.979, 4.003, 9.117], [1.896, 2.757, 10.467], [4.446, 9.619, 8.899], [12.511, 2.049, 12.53], [3.066, 1.247, 7.359], [1.366, 6.181, 3.44], [7.46, 12.436, 7.851], [2.093, 6.898, 10.082], [12.629, 7.883, 12.322], [7.658, 2.964, 1.936], [9.065, 7.49, 12.894]], "Se": [[8.511, 12.633, 1.138], [11.638, 5.063, 1.232], [0.439, 9.919, 5.441], [8.771, 9.422, 9.561], [6.047, 7.743, 11.028], [13.041, 12.967, 9.537], [12.141, 1.969, 6.338], [6.564, 1.692, 11.584], [4.643, 10.519, 2.711], [6.995, 8.477, 5.396], [2.023, 12.84, 12.639], [4.754, 0.58, 1.163], [5.847, 11.45, 11.607], [6.29, 0.292, 4.368], [7.348, 4.4, 5.741], [8.805, 2.775, 9.044], [9.764, 12.859, 5.048], [10.93, 11.253, 12.1], [1.584, 4.568, 7.257]]}}, "run_times": ["a learned potential's quench at 0.5 K/ps in LAMMPS, 4 melts to a run, 4 runs (400 to 401 atoms): 4,633 to 7,018 s each on 4 vCPUs (AMD EPYC, Intel Xeon).", "a learned potential's quench of 6 small cells in LAMMPS (82 atoms): 343 s on 4 vCPUs (AMD EPYC).", "r²SCAN-D3 relaxation, 6 runs (82 to 83 atoms): 80 to 618 s each on 16 vCPUs (AMD EPYC, Intel Xeon).", "r²SCAN-D3 single point, 6 runs (82 to 83 atoms): 14 to 28 s each on 16 vCPUs (AMD EPYC, Intel Xeon).", "HSE06 single point, 6 runs (82 to 83 atoms): 29 to 64 s each on 16 vCPUs (AMD EPYC, Intel Xeon)."]}